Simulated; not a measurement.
{"reaction": "Rh(MeCp) + PH3 → RhH(MeCp)(PH2)", "what": "Oxidative addition in the gas: the metal inserts into the P–H bond of PH3.", "abbreviations": {"MeCp": "methylcyclopentadienyl, C6H7"}, "about": "One reaction of two uncharged molecules in the gas. The first is a precursor for atomic layer or chemical vapour deposition, a fragment of one or the product of its earlier exchanges, and the other a co-reactant, etchant, by-product or radical that it may meet. Such reactions run where doses overlap, and are only analogues of those on a surface. The reaction was listed by rule, so the same pair may react faster in another way, and its molecules may never have been made. Each is taken as a monomer, though some, such as BH3 and many of Al's, dimerise. Formulas show which atoms are joined, and no multiple bonds.", "method": {"program": "PySCF 2.15.1, in Gaussian basis sets with density fitting. Elements beyond Kr have scalar-relativistic core potentials, and lighter ones no relativity.", "search": "The learned potential OrbMol-v2 searched each molecule's shapes, conformers and spins. It sought the path from random guesses with the bonds half made, and by drawing the free molecules together, and followed each saddle down on both sides. Isomers of one complex are taken to interconvert freely.", "structures": "The lowest few forms of each molecule and the lowest path's saddles were relaxed in ωB97X-D3(BJ), in def2-TZVP with def2-SVP on C and H. So were that path's intermediates, and the reactants' complex and the deepest one where the potential binds them by over 34 kJ/mol, in one whole spin. That functional also gave the harmonic vibrations (by finite differences), the dipoles, the Mayer bond orders and the Hirshfeld charges, whose free atoms are spherical, spin-restricted Hartree–Fock ones.", "energies": "Single points on those structures in def2-TZVPD, with no counterpoise correction. ωB97M-V is the main method, and each molecule has the spin that is lowest in it. Open shells are unrestricted, and so is a singlet saddle, pair's complex or molecule with a partly filled d shell, where ωB97X-D3(BJ) finds that lower. Those states were tested for stability only in that functional, from which the others start. The d⁰ molecules of Cr, Ru and Os were tested too, unless a doubt says otherwise, but are taken as open shells only where all four functionals prefer that by 8 kJ/mol or more, since exact exchange favours it. Other singlet molecules are restricted and untested. r²SCAN has no exact exchange, and usually puts barriers too low. Spin–orbit coupling is left out, but for the levels of free O, OH and halogen atoms, which are from separate first-order PBE0 runs in our DFT code.", "CCSD(T)": "On restricted Hartree–Fock orbitals with a frozen core, in def2-TZVPP, plus MP2's change on going to def2-QZVPP. It isn't extrapolated to a complete basis. Transition metals' outer s and p shells, and the d shells of Ga to Br and In to I, are correlated in these valence bases with no counterpoise correction, which overbinds their saddles and complexes (by up to 26 kJ/mol, or 39%, in a few tests in MP2).", "thermal_terms": "Ideal gases at 1 bar, of rigid rotors with unscaled harmonic vibrations, each in one conformer. The entropy of modes under about 100 cm⁻¹ is damped by Grimme's formula. All the methods share these terms.", "rates": "Transition-state theory from the free reactants over each saddle, with Eckart's tunnelling. That is in series with their meeting, as hard spheres 5 Å across, and with the products' parting, by detailed balance with such a meeting (or for a single product, with its falling apart at kT/h). They're forward rates, in the limit of high pressure, with any complex in a steady state. An error of 10 kJ/mol changes one eightfold at 300 °C. The shared entropies' error can be tenfold too, and isn't in the spread."}, "known_errors": ["Against measurements on small molecules, ωB97M-V missed three of our five marks. Its reaction enthalpies are off by 7 kJ/mol on average (8%) in 27 cases with no transition metal, which passed, and by 20 (24%) in 14 with one, which missed. Its 16 rates of abstraction are off threefold on average, which passed. Its 12 other rates are off twentyfold, and their changes between like cases by 106%, which missed. The worst are its only two of transition metals: Ti(NMe2)4 with NH3 is ten million times too slow, for no known reason, and Fe(CO)4 with H2, which changes spin, 20,000 times too fast. Its 20 activation energies are off by 7 kJ/mol (42%), which missed. In that order CCSD(T), which lacks that Ti case, is off by 6%, 16%, elevenfold, eightfold and 21%. Four more cases have no calculated rate. Nearly all the rates are of silanes and germanes, and none is of Mo, W, Ru, Rh or Ir, nor of an exchange between centres, a silylation, an addition to an oxo or a transfer of O.", "In 47 random cases with a rate, most of them small, a separate search from other random starts gave one over ten times higher in 1 (2%), by 300,000 times, and over ten times lower in 2.", "DFT refines only the potential's lowest saddle for a stage, unless that fails. "], "molecules": {"Rh(MeCp)": {"spin": "triplet", "other_spins_over_it_kJ_mol": {"singlet, as one determinant that mixes spins (⟨S²⟩ is 1.00 in ωB97M-V), so the pure spin's gap can be twice this": {"ωB97M-V": 26.9, "PW6B95-D3(BJ)": 24.5, "PBE0-D3(BJ)": 25.5, "r²SCAN-D4": 23.5}}, "charges_e": ["Rh +0.23"], "dipole_D": 1.52, "symmetry_number": 1}, "PH3": {"spin": "singlet", "reacting_bonds": ["P–H 1.42 Å, order 0.98"], "charges_e": ["P +0.02"], "dipole_D": 0.72, "symmetry_number": 3}, "RhH(MeCp)(PH2)": {"spin": "singlet", "reacting_bonds": ["Rh–P 2.14 Å, order 1.31", "Rh–H 1.57 Å, order 0.82"], "charges_e": ["Rh +0.20"], "dipole_D": 2.63, "symmetry_number": 1}}, "the_parted_bond_in_the_product": "P–H 2.35 Å, order 0.11", "reaction_enthalpy_at_298_K_kJ_mol": {"ωB97M-V": -165.2, "PW6B95-D3(BJ)": -179.3, "PBE0-D3(BJ)": -194.3, "r²SCAN-D4": -238.7, "CCSD(T)": -217.9, "range": "73.5 kJ/mol, 37% of their mean size", "signs": "agree"}, "of_which_zero_point_kJ_mol": 9.2, "reaction_entropy_at_298_K_J_mol_K": -162.9, "ωB97M-V_reaction_free_energy_at_1_bar_kJ_mol": {"100 °C": -104.0, "200 °C": -87.2, "300 °C": -70.5, "400 °C": -54.0}, "paths": [{"whole_spin": "singlet", "tries": 80, "path": "The lowest found. A lower one may exist.", "stages": [{"no_barrier": "On the potential the free reactants can fall together into the product with no barrier. ωB97X-D3(BJ) single points at 24 places on that approach, from +47 to -185 kJ/mol over those molecules in their lowest spins, show none over 4 kJ/mol, though one between two of them wouldn't show, and that functional and basis tend to bind more than ωB97M-V does."}]}, {"whole_spin": "triplet", "tries": 160, "path": "The lowest found. A lower one may exist.", "stages": [{"no_barrier": "On the potential the free reactants can fall together into an intermediate with both the old and the new bonds with no barrier. ωB97X-D3(BJ) single points at 23 places on that approach, from +9 to -115 kJ/mol over those molecules in their lowest spins, show none over 4 kJ/mol, though one between two of them wouldn't show, and that functional and basis tend to bind more than ωB97M-V does."}, {"saddle_between": "an intermediate with both the old and the new bonds and the product, by descents in DFT", "imaginary_mode_cm-1": "167i", "enthalpy_over_the_free_reactants_at_298_K_kJ_mol": {"ωB97M-V": -102.3, "PW6B95-D3(BJ)": -114.7, "PBE0-D3(BJ)": -133.5, "r²SCAN-D4": -171.3, "range": "69.0 kJ/mol, 53% of their mean size", "signs": "agree"}, "of_which_zero_point_kJ_mol": 2.2, "entropy_at_298_K_J_mol_K": -151.6, "parting": ["P–H 2.00 Å, order 0.31"], "forming": ["Rh–P 2.21 Å, order 0.99", "Rh–H 1.59 Å, order 0.65"], "charge_on_the_first_reactants_atoms_e": 0.1, "spin_on_them": 1.5, "structure_Å": "Rh 0.00 0.00 0.00; C -1.12 2.11 -2.39; H -1.60 1.30 -2.96; H -1.87 2.53 -1.70; H -0.83 2.90 -3.10; C 0.07 1.60 -1.64; C 0.93 0.54 -2.03; H 0.82 -0.07 -2.92; C 1.99 0.43 -1.06; H 2.81 -0.28 -1.09; C 1.78 1.42 -0.07; H 2.42 1.60 0.80; C 0.58 2.13 -0.40; H 0.16 2.97 0.15; P -1.11 -1.91 0.10; H -1.58 0.03 0.23; H -1.94 -2.10 1.23; H -2.13 -2.09 -0.86"}], "lowest_complexes_found": [{"what": "the reactants' complex", "enthalpy_over_the_free_reactants_at_298_K_kJ_mol": {"ωB97M-V": -141.5, "PW6B95-D3(BJ)": -147.5, "PBE0-D3(BJ)": -163.0, "r²SCAN-D4": -186.0, "range": "44.5 kJ/mol, 28% of their mean size", "signs": "agree"}, "entropy_at_298_K_J_mol_K": -142.3, "parting": ["P–H 1.41 Å, order 0.94"], "forming": ["Rh–P 2.25 Å, order 0.87", "Rh–H 3.14 Å, order 0.00"], "charge_on_the_first_reactants_atoms_e": -0.07, "spin_on_them": 1.89}, {"what": "an intermediate with both the old and the new bonds", "enthalpy_over_the_free_reactants_at_298_K_kJ_mol": {"ωB97M-V": -102.9, "PW6B95-D3(BJ)": -115.4, "PBE0-D3(BJ)": -131.2, "r²SCAN-D4": -161.8, "range": "58.9 kJ/mol, 46% of their mean size", "signs": "agree"}, "entropy_at_298_K_J_mol_K": -145.1, "parting": ["P–H 1.64 Å, order 0.58"], "forming": ["Rh–P 2.26 Å, order 0.80", "Rh–H 1.69 Å, order 0.41"], "charge_on_the_first_reactants_atoms_e": 0.05, "spin_on_them": 1.68}]}], "rates": {"whole_spin": "singlet", "no_saddle": "The methods enter only by the reaction's free energy, so their agreement says nothing of the rate's error.", "°C": [100, 200, 300, 400], "log10_rate_constant_cm3_per_molecule_and_s": {"hard spheres": [-9.4, -9.3, -9.3, -9.3]}, "ωB97M-V_log10_chance_per_collision": [0.0, 0.0, 0.0, 0.0], "ωB97M-V_limited_at_300_°C_by": "the reactants' meeting, so this is only a ceiling, and the need to line up can make the real rate far lower"}, "doubts": ["A single product has to lose its energy in collisions, so at a reactor's low pressure the rate can be far lower, or the product may fall apart in another way.", "Some of these results are doubtful; see the notes after them."], "notes_on_the_results": {"doubts": ["The rate is the singlet path's, which the reactants in their lowest spins can reach only by a change of spin. That crossing wasn't calculated, and can make it far slower."]}, "run_times": ["search over shapes, conformers and spins, with the learned potential OrbMol-v2, 3 runs (4 to 18 atoms): 14 to 160 s each on 4 vCPUs (AMD EPYC, Intel Xeon).", "ωB97X-D3(BJ) relaxations and vibrations, and single points in four functionals, in PySCF (14 atoms): 1,414 s on 8 vCPUs (AMD EPYC).", "ωB97X-D3(BJ) relaxations and vibrations, and single points in four functionals, in PySCF (4 atoms): 21 s on 4 vCPUs (AMD EPYC).", "ωB97X-D3(BJ) relaxations and vibrations, and single points in four functionals, in PySCF (18 atoms): 2,846 s on 16 vCPUs (AMD EPYC).", "search for a reaction's path, with the learned potential OrbMol-v2, 3 runs (18 atoms): 262 to 440 s each on 16 vCPUs (AMD EPYC, Intel Xeon).", "ωB97X-D3(BJ) single points along a path, in PySCF, 2 runs (18 atoms): 840 to 996 s each on 8 vCPUs (AMD EPYC, Intel Xeon).", "ωB97X-D3(BJ) saddle search and vibrations, and single points in four functionals, in PySCF (18 atoms): 4,175 s on 8 vCPUs (AMD EPYC).", "ωB97X-D3(BJ) relaxation of a complex, its vibrations, and single points in four functionals, in PySCF, 2 runs (18 atoms): 1,237 to 1,728 s each on 8 vCPUs (AMD EPYC).", "CCSD(T) in a triple-zeta basis, and MP2 in that and a quadruple-zeta one, in PySCF, 2 runs (14 to 18 atoms): 8,706 to 9,643 s each on 32 vCPUs (AMD EPYC).", "CCSD(T) in a triple-zeta basis, and MP2 in that and a quadruple-zeta one, in PySCF (4 atoms): 7 s on 4 vCPUs (AMD EPYC)."]}